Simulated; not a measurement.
{"formula": "GdYO3", "space_group": "Pnma", "property": "phonon spectrum", "method": {"name": "harmonic phonons by finite displacements in r²SCAN", "program": "Our DFT code for the forces and phonopy 4.13 for the interpolation, with our own scripts for the force constants and sums", "known_error": "In our tests of r²SCAN, 11 of 136 crystals with a measured structure had an imaginary mode, and in 7 crystals whose lowest mode was at 20i to 73i cm⁻¹, VASP's lay within 9 cm⁻¹ of it."}, "notes": ["The force constants are from frozen waves at 8 distinct wavevectors, on a superlattice that is at least 11 Å across.", "The LO–TO splitting is from Born charges and ε∞ found by perturbation theory in our DFT code with PBEsol, on the crystal as relaxed in PBEsol, so the longitudinal modes and the highest frequency are less sure than the rest.", "The optical frequencies at Γ are without the shift of the longitudinal modes.", "The zone's boundary is listed only where a wave doubles the cell.", "The dispersion's lines are in the reciprocal axes of the conventional cell, and run from Γ up to the wave that doubles the primitive cell. A point with * is interpolated, which is least sure for the lowest branches, and can make a real mode imaginary. At ζ = 0 the longitudinal modes have their shift for that direction.", "A negative frequency is an imaginary one.", "Wavevectors q are in the reciprocal axes of the conventional cell.", "The remaining notes are on the crystal's structure and ground state.", "The gap in r²SCAN is typically 20 to 30% too narrow, by our tests.", "r²SCAN can choose the wrong magnetic order, or give one to a crystal that really has none."], "caution": "Some of these results are doubtful; see the notes after them.", "values": {"has_imaginary_modes": true, "most_imaginary_frequency_cm-1": -54, "most_imaginary_at": "q = (1/2, 0, 1/2)", "highest_frequency_cm-1": 637, "optical_frequencies_at_gamma_cm-1": [-53, 50, 61, 71, 84, 90, 92, 110, 112, 119, 132, 138, 145, 150, 157, 166, 176, 177, 184, 187, 226, 228, 229, 239, 245, 250, 264, 272, 277, 282, 296, 332, 334, 337, 340, 362, 369, 381, 386, 398, 399, 401, 424, 430, 446, 461, 462, 475, 481, 489, 505, 521, 530, 530, 543, 619, 631], "highest_longitudinal_frequency_at_gamma_cm-1": 632, "frequencies_at_zone_boundary_cm-1": {"q = (1/2, 0, 1/2)": [-54, -54, 65, 65, 87, 87, 95, 95, 103, 103, 114, 114, 149, 149, 150, 150, 152, 152, 154, 154, 178, 178, 195, 195, 218, 218, 233, 233, 278, 278, 295, 295, 309, 309, 313, 313, 335, 335, 381, 381, 395, 395, 397, 397, 411, 411, 429, 429, 460, 460, 464, 464, 512, 512, 539, 539, 597, 597, 620, 620], "q = (0, 0, 1/2)": [-41, -41, 55, 55, 65, 65, 79, 79, 95, 95, 102, 102, 133, 133, 145, 145, 165, 165, 171, 171, 193, 193, 210, 210, 215, 215, 242, 242, 252, 252, 256, 256, 307, 307, 343, 343, 349, 349, 365, 365, 381, 381, 400, 400, 405, 405, 432, 432, 470, 470, 474, 474, 521, 521, 546, 546, 599, 599, 620, 620], "q = (1/2, 0, 0)": [29, 29, 65, 65, 73, 73, 82, 82, 91, 91, 105, 105, 128, 128, 152, 152, 162, 162, 180, 180, 202, 202, 214, 214, 218, 218, 231, 231, 253, 253, 285, 285, 305, 305, 317, 317, 333, 333, 372, 372, 390, 390, 413, 413, 419, 419, 425, 425, 482, 482, 486, 486, 514, 514, 518, 518, 590, 590, 637, 637], "q = (0, 1/2, 1/2)": [35, 35, 52, 52, 75, 75, 95, 95, 100, 100, 102, 102, 107, 107, 136, 136, 161, 161, 190, 190, 197, 197, 198, 198, 225, 225, 243, 243, 246, 246, 253, 253, 306, 306, 333, 333, 361, 361, 367, 367, 387, 387, 398, 398, 404, 404, 435, 435, 470, 470, 474, 474, 519, 519, 545, 545, 608, 608, 610, 610], "q = (1/2, 1/2, 0)": [41, 41, 41, 41, 79, 79, 79, 79, 105, 105, 105, 105, 142, 142, 142, 142, 182, 182, 182, 182, 195, 195, 195, 195, 225, 225, 225, 225, 271, 271, 271, 271, 301, 301, 301, 301, 381, 381, 381, 381, 391, 391, 391, 391, 418, 418, 418, 418, 486, 486, 486, 486, 512, 512, 512, 512, 614, 614, 614, 614], "q = (0, 1/2, 0)": [43, 43, 61, 61, 61, 61, 90, 90, 93, 93, 100, 100, 130, 130, 131, 131, 161, 161, 165, 165, 197, 197, 198, 198, 224, 224, 256, 256, 259, 259, 272, 272, 283, 283, 327, 327, 371, 371, 371, 371, 388, 388, 395, 395, 422, 422, 453, 453, 482, 482, 487, 487, 505, 505, 527, 527, 554, 554, 625, 625], "q = (1/2, 1/2, 1/2)": [68, 68, 68, 68, 84, 84, 84, 84, 110, 110, 110, 110, 136, 136, 136, 136, 152, 152, 152, 152, 188, 188, 188, 188, 232, 232, 232, 232, 286, 286, 286, 286, 305, 305, 305, 305, 368, 368, 368, 368, 388, 388, 388, 388, 425, 425, 425, 425, 461, 461, 461, 461, 521, 521, 521, 521, 611, 611, 611, 611]}, "dispersion_cm-1": {"(ζ, 0, 0)": {"ζ = 0": [-53, 0, 0, 0, 50, 71, 74, 84, 90, 92, 110, 112, 119, 132, 138, 145, 150, 166, 168, 176, 184, 186, 187, 226, 228, 229, 239, 250, 264, 272, 277, 282, 294, 314, 332, 334, 337, 340, 362, 369, 386, 398, 399, 401, 421, 424, 430, 446, 462, 475, 481, 489, 505, 507, 530, 530, 543, 619, 631, 632], "ζ = 1/4*": [39, 42, 43, 47, 69, 69, 73, 81, 88, 89, 113, 113, 113, 129, 132, 139, 163, 164, 164, 184, 194, 198, 210, 213, 214, 229, 238, 250, 256, 259, 279, 286, 298, 312, 320, 330, 335, 336, 366, 371, 388, 391, 408, 408, 416, 420, 427, 439, 477, 480, 480, 488, 501, 513, 521, 531, 557, 613, 634, 635], "ζ = 1/2": [29, 29, 65, 65, 73, 73, 82, 82, 91, 91, 105, 105, 128, 128, 152, 152, 162, 162, 180, 180, 202, 202, 214, 214, 218, 218, 231, 231, 253, 253, 285, 285, 305, 305, 317, 317, 333, 333, 372, 372, 390, 390, 413, 413, 419, 419, 425, 425, 482, 482, 486, 486, 514, 514, 518, 518, 590, 590, 637, 637]}, "(0, ζ, 0)": {"ζ = 0": [0, 0, 0, 50, 61, 71, 84, 90, 92, 92, 110, 112, 119, 132, 138, 145, 150, 157, 166, 176, 177, 187, 216, 226, 228, 229, 239, 245, 250, 264, 272, 277, 282, 296, 332, 334, 340, 362, 369, 381, 386, 398, 399, 400, 424, 430, 446, 461, 462, 475, 481, 489, 505, 521, 530, 530, 543, 543, 619, 631], "ζ = 1/4*": [30, 31, 43, 43, 65, 75, 81, 86, 96, 97, 97, 111, 117, 137, 138, 147, 148, 148, 170, 179, 181, 184, 216, 217, 219, 228, 246, 247, 260, 264, 269, 277, 279, 292, 329, 330, 351, 364, 376, 383, 385, 386, 396, 401, 423, 426, 448, 459, 473, 478, 482, 490, 505, 513, 528, 529, 548, 551, 621, 629], "ζ = 1/2": [43, 43, 61, 61, 61, 61, 90, 90, 93, 93, 100, 100, 130, 130, 131, 131, 161, 161, 165, 165, 197, 197, 198, 198, 224, 224, 256, 256, 259, 259, 272, 272, 283, 283, 327, 327, 371, 371, 371, 371, 388, 388, 395, 395, 422, 422, 453, 453, 482, 482, 487, 487, 505, 505, 527, 527, 554, 554, 625, 625]}, "(0, 0, ζ)": {"ζ = 0": [-53, 0, 0, 0, 50, 61, 71, 84, 92, 97, 110, 112, 119, 132, 138, 150, 157, 166, 174, 176, 177, 184, 188, 226, 228, 239, 245, 250, 255, 264, 277, 282, 294, 296, 334, 337, 340, 345, 362, 369, 381, 398, 399, 401, 424, 430, 446, 461, 462, 463, 481, 489, 505, 515, 521, 530, 543, 613, 619, 631], "ζ = 1/4*": [-52, 41, 41, 43, 70, 73, 75, 83, 88, 92, 94, 110, 112, 123, 139, 147, 156, 164, 170, 182, 185, 186, 216, 220, 227, 228, 232, 242, 250, 262, 268, 274, 292, 310, 339, 339, 341, 346, 361, 381, 381, 384, 392, 408, 415, 418, 424, 453, 458, 464, 485, 487, 511, 522, 525, 544, 567, 615, 616, 627], "ζ = 1/2": [-41, -41, 55, 55, 65, 65, 79, 79, 95, 95, 102, 102, 133, 133, 145, 145, 165, 165, 171, 171, 193, 193, 210, 210, 215, 215, 242, 242, 252, 252, 256, 256, 307, 307, 343, 343, 349, 349, 365, 365, 381, 381, 400, 400, 405, 405, 432, 432, 470, 470, 474, 474, 521, 521, 546, 546, 599, 599, 620, 620]}}, "density_of_states": {"bin_width_cm-1": 40, "percent_of_modes": [2, 7, 11, 8, 9, 8, 6, 6, 5, 9, 7, 5, 6, 3, 2, 5], "percent_imaginary": 0.9}, "mean_frequency_cm-1": null, "zero_point_energy_meV_per_atom": null, "vibrational_entropy_J_per_K_mol_atoms": null, "isochoric_heat_capacity_J_per_K_mol_atoms": null}, "structure": {"cell": {"a": 5.955, "b": 8.471, "c": 5.694}, "sites": [["Gd", "4c", 0.0531, 0.25, 0.4785], ["Y", "4a", 0, 0, 0], ["O", "4c", 0.4221, 0.25, 0.6492], ["O", "8d", 0.1911, 0.5802, 0.688]], "relaxed_in": "r²SCAN", "starting_structure": "a guess, made by putting other elements into another crystal's structure, and relaxing or resizing it with learned potentials"}, "ground_state": {"method": "r²SCAN", "program": "our DFT code", "energy_above_hull_meV_per_atom": 76, "magnetic_order": "antiferromagnetic"}, "notes_on_the_results": {"notes": ["There are imaginary modes at 3 of the 8 wavevectors that were calculated. The lowest calculated mode is 54i cm⁻¹ at q = (1/2, 0, 1/2). It has 59% of its kinetic energy on Gd and 33% on O, and moves the atoms mostly along b. O moves furthest. So the crystal would distort at 0 K, unless zero-point motion prevents it. Heat can make such a structure stable, which harmonic phonons can't show.", "The sums over the modes don't count as values, since they need every mode to be real. With every imaginary mode, which is 0.9% of all, taken as a real one of the same size, the sums over the zone give a mean frequency of 288 cm⁻¹, a zero-point energy of 53.6 meV per atom, and at 298 K an entropy of 24.8 and a heat capacity of 20.7 J/(K·mol of atoms). The lowest gap in the spectrum runs from 491 to 499 cm⁻¹.", "The forces are those of its calculated antiferromagnetic order at 0 K.", "The remaining notes are on the crystal's structure and ground state.", "Another structure of this formula, one built by analogy with a form of GdErO₃, in space group C2, lies 73 meV per atom below the crystal."]}, "run_times": {"this_property": ["Our DFT code, r²SCAN single point (20 atoms, 32 k-points, spin-polarised): 40 s on 4 vCPUs (AMD EPYC).", "Our DFT code, r²SCAN single point, 80 runs (spin-polarised): from 11 s (20 atoms, 32 k-points) to 44 s (40 atoms, 16 k-points) on 16 vCPUs (AMD EPYC), summing to 40 min.", "Our DFT code, PBEsol single point (20 atoms, 36 k-points, spin-polarised): 22 s on 4 vCPUs (AMD EPYC).", "Our DFT code, PBEsol single point (20 atoms, 150 k-points, spin-polarised): 20 s on 16 vCPUs (AMD EPYC).", "Our DFT code, PBEsol relaxation (20 atoms, 36 k-points, spin-polarised, 6 steps): 16 s on 16 vCPUs (AMD EPYC).", "Our DFT code, PBEsol single point with band energies, 2 runs (20 atoms, 150 k-points, spin-polarised): 25 s (bands at 26 k-points) and 38 s (bands at 72 k-points) on 16 vCPUs (AMD EPYC).", "Our DFT code, PBEsol DFPT permittivity and Born charges with their ground state (20 atoms, 36 k-points, further k-points of its own for the field's response, spin-polarised): 43 s on 16 vCPUs (AMD EPYC).", "phonopy, phonon spectrum and thermal properties from given force constants (20 atoms): 4 s on 4 vCPUs (AMD EPYC).", "phonopy, phonon density of states from given force constants (20 atoms): 2 s on 4 vCPUs (AMD EPYC).", "phonopy, phonon dispersion from given force constants (20 atoms): 2 s on 4 vCPUs (AMD EPYC).", "Together these used 11 vCPU-hours."]}}